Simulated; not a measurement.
{"formula": "Cm2BrCl5", "space_group": "Pm", "property": "altermagnetism and spin splitting", "method": {"name": "r²SCAN+rVV10", "program": "dft", "known_error": "Its classing of a given order agreed with a second analysis for all 137 antiferromagnets in our tests, so it is as sure as the calculated order and structure."}, "notes": ["These values belong to the calculated collinear order, which may well not be the real one, and another order would have others.", "The values leave out spin–orbit coupling.", "The remaining notes are on the crystal's structure and ground state.", "Nearly all the compounds of Cm from which the hull is built are copies of like elements' compounds, so a missing competing phase is likelier than usual.", "The gap of a halide in r²SCAN+rVV10 is typically 25 to 35% too narrow, by our tests.", "With spin–orbit coupling a gap in r²SCAN+rVV10 is usually too narrow, so it needn't be nearer the real one than the gap without.", "r²SCAN+rVV10 can choose the wrong magnetic order, or give one to a crystal that really has none."], "values": {"is_altermagnet": false, "largest_spin_moment_within_a_sphere_μB": 6.76}, "structure": {"cell": {"a": 7.325, "b": 4.205, "c": 7.47, "beta": 118.48}, "sites": [["Cm", "1a", 0, 0, 0], ["Cm", "1b", 0.3371, 0.5, 0.6679], ["Br", "1a", 0.3919, 0, 0.4121], ["Cl", "1a", 0.0597, 0, 0.6338], ["Cl", "1a", 0.5797, 0, 0.942], ["Cl", "1b", 0.2744, 0.5, 0.0191], ["Cl", "1b", 0.7642, 0.5, 0.7334], ["Cl", "1b", 0.9728, 0.5, 0.2488]], "relaxed_in": "r²SCAN+rVV10", "starting_structure": "a guess, made by putting other elements into another crystal's structure, with its cell estimated from like compounds, by learned potentials and a fit to DFT's volumes"}, "ground_state": {"method": "r²SCAN+rVV10", "program": "dft", "energy_above_hull_meV_per_atom": 4, "magnetic_order": "antiferromagnetic"}, "notes_on_the_results": {"notes": ["In the calculated order, spins are opposed in all of the Cm1–Cm1 pairs at 4.21 Å and in all of the Cm2–Cm2 pairs at 4.21 Å. An element's sites are numbered as they come in the structure. The real crystal's pattern can be another.", "It isn't an altermagnet, since a translation takes one spin's atoms to the other's, which makes the two spins' bands the same at every k-point. None of the orders that were searched is one."]}}